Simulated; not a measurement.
{"formula": "Zn2(TeO3)F2", "space_group": "Pnma", "property": "lattice thermal conductivity", "of": {"temperature_K": 300}, "method": {"name": "the phonons' Boltzmann equation with three-phonon, four-phonon and isotope scattering, and wave-like tunnelling between branches, on forces from r²SCAN", "program": "The DFT code, phono3py 4.13 and FourPhonon 1.3, with our own scripts for the force constants", "known_error": "In our test of r²SCAN near 300 K on 44 crystals that are bonded in three dimensions, it lay typically 13% above single crystals' measured values and 50% above polycrystals', and one in ten was off by a factor of 2."}, "notes": ["The crystal is taken as perfectly ordered, and any mixing of its elements on one kind of site, as in a solid solution, would usually lower the conductivity, and greatly if their masses differ widely.", "The conductivity is a mean over directions, for the perfect lattice as it is at 0 K, whether or not that survives to this temperature.", "The force constants were fitted to the forces in 46 randomly displaced supercells, with Born charges found by perturbation theory with r²SCAN.", "The strongest bonds set the cubic forces' share, which says little of a loosely held atom.", "The carriers' medians are weighted by the heat that each mode carries, and that of the free path needn't be the product of the other two. These medians follow whichever modes still carry the heat, so more scattering can raise them.", "Branches are counted from the lowest at each wavevector.", "The phonons' mesh has 175 wavevectors, and a listed mode's share of the heat is that of all its equivalent wavevectors together. The modes nearest Γ also stand for the longer waves that the mesh misses, so their shares, and those of the lowest frequencies, depend on the mesh.", "Tunnelling between branches is in the conductivity, and is left out of the shares of the heat and of the medians.", "Wavevectors q are in the reciprocal axes of the conventional cell.", "The values leave out spin–orbit coupling.", "The remaining notes are on the crystal's structure and ground state.", "The gap in r²SCAN is typically 20 to 30% too narrow, by our tests."], "values": {"conductivity_W_per_m_K": 2.6, "conductivity_by_axis_W_per_m_K": {"a": 2.2, "b": 3.5, "c": 2.1}, "isotopically_pure_conductivity_W_per_m_K": 2.6, "conductivity_in_100_nm_grains_W_per_m_K": 2.1, "conductivity_by_axis_within_one_100_nm_grain_W_per_m_K": {"a": 1.7, "b": 2.8, "c": 1.8}, "frequency_below_which_heat_is_carried_in_100_nm_grains_cm-1": {"50%": 59, "90%": 216}, "percent_of_heat_by_the_lowest_three_branches_in_100_nm_grains": 57, "lattice_thermal_diffusivity_mm2_per_s": 0.94, "isochoric_heat_capacity_MJ_per_m3_K": 2.75, "heat_carriers": {"median_free_path_nm": 18, "median_speed_km_per_s": 2.4, "median_lifetime_ps": 6.9, "percent_of_heat_capacity_that_carries_half_the_heat": 0.65}, "frequency_below_which_heat_is_carried_cm-1": {"50%": 51, "90%": 178}, "percent_of_heat_by_frequency_cm-1": {"0 to 50": 48, "50 to 100": 30, "100 to 150": 9, "150 to 200": 5, "200 to 250": 2, "250 to 300": 1, "300 to 350": 1, "over 350": 4}, "percent_of_heat_by_branch": {"1": 20, "2": 28, "3": 18, "4": 3, "5": 4, "6": 1, "7 to 96": 25}, "modes_that_carry_the_most_heat": [{"branch": 2, "at": "q = (0, 1/5, 0)", "equivalent_wavevectors": 2, "frequency_cm-1": 19, "speed_km_per_s": 2.9, "lifetime_ps": 92, "percent_of_heat": 5.8}, {"branch": 2, "at": "q = (1/5, 0, 0)", "equivalent_wavevectors": 2, "frequency_cm-1": 26, "speed_km_per_s": 2.7, "lifetime_ps": 46, "percent_of_heat": 4.1}, {"branch": 3, "at": "q = (0, 1/5, 0)", "equivalent_wavevectors": 2, "frequency_cm-1": 35, "speed_km_per_s": 5.1, "lifetime_ps": 19, "percent_of_heat": 3.7}, {"branch": 3, "at": "q = (0, 0, 1/7)", "equivalent_wavevectors": 2, "frequency_cm-1": 39, "speed_km_per_s": 3.9, "lifetime_ps": 16, "percent_of_heat": 2.9}, {"branch": 3, "at": "q = (0, 1/5, 1/7)", "equivalent_wavevectors": 4, "frequency_cm-1": 52, "speed_km_per_s": 4.2, "lifetime_ps": 8.7, "percent_of_heat": 2.8}, {"branch": 3, "at": "q = (1/5, 1/5, 0)", "equivalent_wavevectors": 4, "frequency_cm-1": 53, "speed_km_per_s": 3.9, "lifetime_ps": 8.2, "percent_of_heat": 2.4}, {"branch": 2, "at": "q = (0, 1/5, 1/7)", "equivalent_wavevectors": 4, "frequency_cm-1": 30, "speed_km_per_s": 2.6, "lifetime_ps": 18, "percent_of_heat": 2.3}, {"branch": 1, "at": "q = (1/5, 0, 0)", "equivalent_wavevectors": 2, "frequency_cm-1": 24, "speed_km_per_s": 2.6, "lifetime_ps": 25, "percent_of_heat": 2.0}], "heat_capacity_weighted_anharmonic_linewidth_percent_of_frequency": 3.6, "cubic_forces_at_classical_thermal_displacements_percent_of_harmonic": 17, "four_phonon_percent_of_heat_carrying_phonons_scattering": 6, "tunnelling_percent_of_conductivity": 21}, "structure": {"cell": {"a": 7.452, "b": 10.166, "c": 5.246}, "sites": [["Zn", "8d", 0.0835, 0.0694, 0.2415], ["Te", "4c", 0.3003, 0.25, 0.6851], ["O", "4c", 0.1489, 0.25, 0.3896], ["O", "8d", 0.0413, 0.6166, 0.086], ["F", "8d", 0.162, 0.5421, 0.5701]], "relaxed_in": "r²SCAN", "starting_structure": "a guess, made by putting other elements into another crystal's structure, and relaxing or resizing it with learned potentials"}, "ground_state": {"method": "r²SCAN", "program": "dft", "energy_above_hull_meV_per_atom": 0, "magnetic_order": "none"}, "notes_on_the_results": {"notes": ["The conductivity would be 6% higher without four-phonon scattering, and unchanged in the relaxation-time approximation.", "Our own correction for the longest sound waves, which phono3py's mesh samples poorly, gives 13% of the conductivity.", "The grains' walls are taken to scatter every phonon. The conductivity in grains includes 0.54 W/(m K) of tunnelling, which was calculated again with the walls' scattering added to the modes' widths. The values by axis within one grain include tunnelling.", "Tunnelling isn't calculated again for the mean values without four-phonon scattering and with one isotope of each element, but is held at 0.54 W/(m K).", "By the fitted force constants, the lowest optical mode at Γ is 68 cm⁻¹, with 49% of its kinetic energy on Te and 40% on Zn; and the lowest mode of the waves that double the cell, at q = (0, 1/2, 0), is 43 cm⁻¹, moving the atoms mostly along c, with 39% of its kinetic energy on Zn, 38% on Te and 13% on O. A mode can be low because its atoms are heavy, so these shares needn't show which atom is held most loosely.", "A separate calculation of its harmonic spectrum, by frozen waves, found no imaginary mode at its own wavevectors."]}, "run_times": {"this_property": ["Drawing of randomly displaced supercells: 2 s on 4 vCPUs (AMD EPYC).", "r²SCAN single point, 50 runs: from 10 s (96 atoms, 3 k-points) to 43 s (160 atoms, 6 k-points) on 16 vCPUs (AMD EPYC), summing to 16 min.", "r²SCAN DFPT permittivity and Born charges with their ground state (32 atoms, 45 k-points, further k-points of its own for the field's response): 25 s on 16 vCPUs (AMD EPYC).", "phono3py and FourPhonon, phonon Boltzmann transport with three-phonon scattering and randomly sampled four-phonon processes, after a fit of force constants to given forces (32 atoms, 175 three-phonon q-points): 5.3 min on 16 vCPUs (Intel Xeon).", "Together these used 5.9 vCPU-hours."]}}